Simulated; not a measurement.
{"material": "P6₃/m Si₃N₄(10-10) on F-43m BeS(110)", "family": "junctions of semiconductors and insulators", "design": {"substrate": "BeS", "film": "Si3N4", "fit": 1}, "method": "One abrupt interface between two stoichiometric slabs in vacuum, at 0 K, with the film strained to the substrate. Indices are on the axes of each space group's standard setting. Each crystal was relaxed beforehand in r²SCAN+rVV10 in VASP. The learned potential PET-MAD ranked its faces and endings, and with D3 chose the arrangement, and but for magnetic metals and some other magnets set the film's thinning and inner displacements and each slab's far face, which DFT holds as they are. r²SCAN+rVV10 in our DFT code (PAW, 480 eV, dipole correction) relaxed up to 6 Å on each side of the interface, and the same atoms of each slab alone, for up to three pairs of endings. The values are those of the pair with the highest work of separation less the cost of its two cuts, which is the potential's. Band edges are those of the unstrained bulk crystals in HSE06, plus any spin–orbit shift from r²SCAN in VASP, lined up by the atoms' potentials in each slab's middle, and followed to the interface along any field there.", "check_against_measurements": {"summary": "The valence offsets were compared with published measurements on 103 pairs, whatever face was measured, and the conduction offsets on 40, many of them derived from measured gaps. They were 0.91 and 0.93 eV off (root mean square). Half of the valence offsets were within 0.38 eV, but 19 missed by over 1 eV, and the worst by 3.9 eV. Sorted afterwards, those with a face that is said to be made neutral by a partly filled plane, or with a warning of a field, did no better than predicting no change, and those with a gap of over 6 eV were about 1.2 eV off. The work and the dipole are unchecked. About a fifth of the library was added after this comparison: most of its magnets, ordered alloys and semimetals, every crystal of over 24 atoms, and those with Pr, Nd or a noble gas.", "properties": {"valence offset": {"bar": "missed, with a mean error in a change of 0.92 eV, against a bar of 0.35 and 1.76 for predicting no change", "least_change_taken_as_resolved": "0.95 eV"}, "conduction offset": {"bar": "missed, with a mean error in a change of 0.70 eV, against a bar of 0.35 and 1.42 for predicting no change", "least_change_taken_as_resolved": "0.95 eV"}}}, "warnings": ["Nothing tests whether the two crystals would react, or whether this interface could be grown. Other faces, endings or oxygen contents can give very different values."], "caution": "Some of these results are doubtful; see the notes after them.", "substrate": {"formula": "BeS", "space_group": "F-43m", "lattice_lengths_A": [4.865, 4.865, 4.865], "face": "(110)", "cells_in_the_ending": 1, "outer_planes_before_relaxing": "BeS, BeS at 1.7 Å", "hse06_gap_eV": 4.08, "r2scan_rvv10_gap_without_spin_orbit_coupling_eV": 3.53, "spin_orbit_coupling_included": false, "bare_ionisation_energy_eV": 7.17, "bare_electron_affinity_eV": 3.1}, "film": {"formula": "Si3N4", "space_group": "P6_3/m", "lattice_lengths_A": [7.597, 7.597, 2.903], "face": "(10-10)", "cells_in_the_ending": 1, "outer_planes_before_relaxing": "Si, N₃ at 0.6 Å, Si at 1.1 Å, Si at 1.5 Å", "note": "The lattice lengths are the unstrained crystal's, and the bare levels the strained film's.", "hse06_gap_eV": 5.79, "r2scan_rvv10_gap_without_spin_orbit_coupling_eV": 4.97, "spin_orbit_coupling_included": false, "bare_ionisation_energy_eV": 6.86, "bare_electron_affinity_eV": 1.07}, "fit": "3 cells of Si₃N₄(10-10) on 4 of BeS(110), with [1-21-3] along [1-1-1], in 66.9 Å² and 214 atoms; the film is strained by +4.6% and −3.2% in the plane and −1.1% along its normal", "values": {"valence_offset_eV": -0.19, "conduction_offset_eV": 1.52, "work_of_separation_J_per_m2": 1.13, "shortest_distance_across_A": 1.59, "interface_dipole_eV": -0.51, "alignment": "straddling (type I), with the lower conduction edge in BeS and the higher valence edge in BeS"}, "standard_errors": {}, "definitions": {"valence_offset_eV": "The film's valence edge less the substrate's.", "conduction_offset_eV": "The film's conduction edge less the substrate's.", "work_of_separation_J_per_m2": "The energy to part the interface into two relaxed slabs, with the film still strained.", "shortest_distance_across_A": "The shortest distance between an atom of the substrate and one of the film.", "interface_dipole_eV": "How far joining raises the film's levels against the substrate's, from where a common vacuum level puts them."}, "search": ["the learned potential PET-MAD, with D3's dispersion, relaxed 32 placings, and has a work of separation of 1.07 J/m² for this one", "BeS ends, before relaxing and in one cell of its face, in BeS, BeS at 1.7 Å", "Si₃N₄ ends, before relaxing and in one cell of its face, in Si, N₃ at 0.6 Å, Si at 1.1 Å, Si at 1.5 Å"], "other_endings": [], "bonding": "shortest distance across 1.59 Å (N–Be, the film's atom first); contacts within 1.17 times their covalent radii and 0.7 Å of both atoms' shortest: N–Be 3.0 per nm² at 1.59–1.60 Å, Si–S 3.0 per nm² at 2.19–2.26 Å", "structure": {"cell_A": [[6.88, 4.865, 0.0], [-6.88, 4.865, 0.0], [0.0, 0.0, 50.4]], "symbols": "Be S Be S Be S Be S Be S Be S Be S Be S Be S Be S Be S Be S Be S Be S Be S Be S Be S Be S Be S Be S Be S Be S Be S Be S Be S Be S Be S Be S Be S Be S Be S Be S Be S Be S Be S Be S Be S Be S Be S Be S Be S Be S Be S Be S Si N N N Si Si N N Si Si N N N Si Si N N N Si Si N N Si Si N N N Si Si N N N Si Si N N Si Si N N N Si Si N N N Si Si N N Si Si N N N Si Si N N N Si Si N N Si Si N N N Si Si N N N Si Si N N Si Si N N N Si Si N N N Si Si N N Si Si N N N Si Si N N N Si Si N N Si Si N N N Si Si N N N Si Si N N Si Si N N N Si", "substrate_atoms": 88, "positions_from_the_learned_potential_A": [[-3.44, 4.53, 7.05], [-1.72, 8.45, 6.56], [-1.72, 7.3, 8.31], [-3.44, 6.08, 8.37], [-3.44, 4.86, 10.1], [-1.72, 8.51, 10.07], [-1.72, 7.3, 11.79], [-3.44, 6.08, 11.79], [-3.44, 4.86, 13.51], [5.16, 3.65, 13.51], [-1.72, 7.3, 15.23], [-3.44, 6.08, 15.23], [-3.44, 4.86, 16.95], [5.16, 3.65, 16.95], [-1.72, 7.3, 18.67], [-3.44, 6.08, 18.67], [-3.41, 4.84, 20.33], [-1.72, 8.51, 20.36], [-1.63, 7.3, 22.09], [-3.39, 6.13, 21.99], [-3.33, 4.74, 23.39], [-1.7, 8.44, 23.79], [-0.0, 9.39, 7.05], [1.72, 3.59, 6.56], [1.72, 2.43, 8.31], [0.0, 1.22, 8.37], [0.0, 9.73, 10.1], [1.72, 3.64, 10.07], [1.72, 2.43, 11.79], [-0.0, 1.22, 11.79], [0.0, 9.73, 13.51], [1.72, 3.65, 13.51], [1.72, 2.43, 15.23], [0.0, 1.22, 15.23], [-0.0, 9.73, 16.95], [1.72, 3.65, 16.95], [1.72, 2.43, 18.67], [0.0, 1.22, 18.67], [6.84, 4.84, 20.33], [1.72, 3.66, 20.38], [1.7, 2.42, 22.05], [-0.05, 1.23, 22.01], [-0.12, 9.51, 23.41], [1.68, 3.23, 23.89], [-0.0, 4.53, 7.05], [1.72, 8.45, 6.56], [1.72, 7.3, 8.31], [0.0, 6.08, 8.37], [0.0, 4.86, 10.1], [1.72, 8.51, 10.07], [1.72, 7.3, 11.79], [-0.0, 6.08, 11.79], [0.0, 4.86, 13.51], [1.72, 8.51, 13.51], [1.72, 7.3, 15.23], [-0.0, 6.08, 15.23], [-0.0, 4.86, 16.95], [-5.16, 3.65, 16.95], [1.72, 7.3, 18.67], [0.0, 6.08, 18.67], [0.01, 4.89, 20.45], [-5.17, 3.67, 20.39], [1.72, 7.0, 21.78], [0.02, 6.02, 22.24], [0.59, 4.62, 24.77], [-5.11, 4.1, 24.06], [3.44, 4.53, 7.05], [-1.72, 3.59, 6.56], [-1.72, 2.43, 8.31], [3.44, 6.08, 8.37], [3.44, 4.86, 10.1], [-1.72, 3.64, 10.07], [-1.72, 2.43, 11.79], [3.44, 6.08, 11.79], [3.44, 4.86, 13.51], [-1.72, 3.65, 13.51], [-1.72, 2.43, 15.23], [3.44, 6.08, 15.23], [3.44, 4.86, 16.95], [-1.72, 3.65, 16.95], [-1.72, 2.43, 18.67], [3.44, 6.08, 18.67], [3.45, 4.89, 20.43], [-1.71, 3.65, 20.42], [-1.83, 2.35, 22.09], [3.41, 6.03, 22.17], [3.42, 3.42, 24.85], [-1.81, 3.54, 24.0], [-3.82, 3.43, 43.63], [-0.29, 5.99, 43.84], [1.41, 8.38, 43.63], [-0.58, 3.14, 43.59], [-1.15, 4.77, 43.17], [0.43, 7.01, 42.77], [1.69, 6.36, 41.8], [-1.14, 4.78, 41.42], [0.02, 4.0, 40.44], [1.78, 6.49, 40.07], [1.15, 8.03, 39.63], [-0.84, 2.78, 39.52], [0.84, 5.16, 39.42], [-2.48, 2.88, 39.01], [0.72, 5.0, 37.69], [-4.9, 4.34, 37.29], [-0.93, 5.1, 37.2], [1.67, 6.34, 37.06], [1.05, 7.89, 36.63], [-1.79, 3.88, 36.26], [-0.64, 3.08, 35.29], [1.17, 8.05, 34.91], [2.32, 7.25, 33.93], [-0.52, 3.24, 33.57], [-1.14, 4.79, 33.13], [1.46, 6.03, 33.0], [-1.45, 1.92, 32.9], [-0.19, 6.12, 32.51], [-3.86, 3.38, 31.18], [-0.3, 5.96, 30.79], [1.37, 8.34, 30.67], [-0.62, 3.09, 30.56], [-1.25, 4.65, 30.13], [0.51, 7.12, 29.73], [1.65, 6.27, 28.73], [-1.13, 4.81, 28.43], [0.05, 4.08, 27.45], [1.71, 6.39, 26.97], [1.07, 7.95, 26.68], [-0.89, 2.72, 26.7], [0.79, 5.09, 26.29], [-2.48, 2.89, 26.05], [-6.11, 5.05, 43.63], [-2.58, 7.62, 43.84], [5.99, 5.14, 43.63], [-2.87, 4.77, 43.59], [-3.44, 6.4, 43.17], [5.02, 3.77, 42.77], [-0.6, 7.98, 41.8], [-3.44, 6.4, 41.42], [-2.27, 5.62, 40.44], [-0.51, 8.11, 40.07], [5.74, 4.79, 39.63], [-3.13, 4.4, 39.52], [-1.45, 6.78, 39.42], [-4.78, 4.5, 39.01], [-1.57, 6.62, 37.69], [-0.31, 1.1, 37.29], [-3.22, 6.72, 37.2], [-0.62, 7.96, 37.06], [5.63, 4.64, 36.63], [-4.08, 5.5, 36.26], [-2.93, 4.7, 35.29], [5.76, 4.81, 34.91], [0.03, 8.87, 33.93], [-2.81, 4.86, 33.57], [-3.43, 6.41, 33.13], [-0.83, 7.65, 33.0], [-3.75, 3.54, 32.9], [-2.48, 7.75, 32.51], [-6.16, 5.0, 31.18], [-2.61, 7.59, 30.79], [5.95, 5.1, 30.68], [-2.91, 4.72, 30.58], [-3.54, 6.26, 30.14], [5.09, 3.88, 29.76], [-0.64, 7.95, 28.8], [-3.42, 6.42, 28.43], [-2.26, 5.65, 27.42], [-0.63, 7.92, 27.05], [5.74, 4.75, 26.67], [-3.21, 4.34, 26.59], [-1.51, 6.7, 26.4], [-4.86, 4.4, 26.19], [-1.53, 1.81, 43.63], [2.01, 4.37, 43.84], [3.7, 6.76, 43.63], [1.71, 1.52, 43.59], [1.14, 3.15, 43.17], [2.73, 5.39, 42.77], [3.99, 4.74, 41.8], [1.15, 3.16, 41.42], [2.31, 2.38, 40.44], [4.07, 4.86, 40.07], [3.45, 6.41, 39.63], [1.46, 1.16, 39.52], [3.13, 3.54, 39.42], [-0.19, 1.26, 39.01], [3.02, 3.38, 37.69], [-2.6, 2.72, 37.29], [1.37, 3.48, 37.2], [3.96, 4.71, 37.06], [3.34, 6.26, 36.63], [0.51, 2.26, 36.26], [1.66, 1.45, 35.29], [3.46, 6.43, 34.91], [4.61, 5.62, 33.93], [1.78, 1.62, 33.57], [1.15, 3.16, 33.13], [3.75, 4.4, 33.0], [-6.04, 5.16, 32.9], [2.1, 4.5, 32.51], [-1.57, 1.76, 31.18], [1.98, 4.35, 30.78], [3.66, 6.72, 30.68], [1.67, 1.48, 30.56], [1.05, 3.02, 30.13], [2.79, 5.51, 29.75], [3.96, 4.74, 28.79], [1.19, 3.21, 28.4], [2.41, 2.45, 27.45], [4.04, 4.85, 27.07], [3.41, 6.38, 26.47], [1.45, 1.11, 26.64], [3.19, 3.55, 26.42], [-0.19, 1.23, 26.73]], "relaxed_positions_A": [[-3.44, 4.53, 7.05], [-1.72, 8.45, 6.56], [-1.72, 7.3, 8.31], [-3.44, 6.08, 8.37], [-3.44, 4.86, 10.1], [-1.72, 8.51, 10.07], [-1.72, 7.3, 11.79], [-3.44, 6.08, 11.79], [-3.44, 4.86, 13.51], [5.16, 3.65, 13.51], [-1.72, 7.3, 15.23], [-3.44, 6.08, 15.23], [-3.44, 4.86, 16.95], [5.16, 3.65, 16.95], [-1.72, 7.3, 18.67], [-3.44, 6.08, 18.67], [-3.41, 4.84, 20.34], [-1.72, 8.51, 20.36], [-1.63, 7.31, 22.09], [-3.39, 6.13, 22.0], [-3.34, 4.75, 23.41], [-1.7, 8.46, 23.79], [-0.0, 9.39, 7.05], [1.72, 3.59, 6.56], [1.72, 2.43, 8.31], [0.0, 1.22, 8.37], [0.0, 9.73, 10.1], [1.72, 3.64, 10.07], [1.72, 2.43, 11.79], [0.0, 1.22, 11.79], [0.0, 9.73, 13.51], [1.72, 3.65, 13.51], [1.72, 2.43, 15.23], [0.0, 1.22, 15.23], [0.0, 9.73, 16.95], [1.72, 3.65, 16.95], [1.72, 2.43, 18.67], [0.0, 1.22, 18.67], [6.84, 4.84, 20.33], [1.72, 3.66, 20.38], [1.7, 2.42, 22.06], [-0.05, 1.23, 22.02], [-0.11, 9.54, 23.44], [1.69, 3.22, 23.91], [-0.0, 4.53, 7.05], [1.72, 8.45, 6.56], [1.72, 7.3, 8.31], [0.0, 6.08, 8.37], [0.0, 4.86, 10.1], [1.72, 8.51, 10.07], [1.72, 7.3, 11.79], [0.0, 6.08, 11.79], [0.0, 4.86, 13.51], [1.72, 8.51, 13.51], [1.72, 7.3, 15.23], [0.0, 6.08, 15.23], [0.0, 4.86, 16.95], [-5.16, 3.65, 16.95], [1.72, 7.3, 18.67], [0.0, 6.08, 18.67], [0.0, 4.89, 20.46], [-5.17, 3.66, 20.4], [1.72, 7.01, 21.79], [0.02, 6.03, 22.23], [0.61, 4.63, 24.8], [-5.1, 4.1, 24.06], [3.44, 4.53, 7.05], [-1.72, 3.59, 6.56], [-1.72, 2.43, 8.31], [3.44, 6.08, 8.37], [3.44, 4.86, 10.1], [-1.72, 3.64, 10.07], [-1.72, 2.43, 11.79], [3.44, 6.08, 11.79], [3.44, 4.86, 13.51], [-1.72, 3.65, 13.51], [-1.72, 2.43, 15.23], [3.44, 6.08, 15.23], [3.44, 4.86, 16.95], [-1.72, 3.65, 16.95], [-1.72, 2.43, 18.67], [3.44, 6.08, 18.67], [3.44, 4.89, 20.44], [-1.71, 3.65, 20.42], [-1.83, 2.35, 22.1], [3.4, 6.04, 22.17], [3.44, 3.4, 24.87], [-1.82, 3.55, 24.0], [-3.82, 3.42, 43.65], [-0.29, 5.99, 43.86], [1.41, 8.38, 43.65], [-0.58, 3.14, 43.62], [-1.15, 4.77, 43.2], [0.43, 7.01, 42.8], [1.69, 6.36, 41.82], [-1.14, 4.78, 41.44], [0.02, 3.99, 40.46], [1.78, 6.48, 40.09], [1.15, 8.03, 39.66], [-0.84, 2.77, 39.54], [0.84, 5.16, 39.44], [-2.48, 2.88, 39.04], [0.72, 4.99, 37.71], [-4.9, 4.34, 37.32], [-0.93, 5.09, 37.22], [1.67, 6.33, 37.08], [1.05, 7.88, 36.65], [-1.79, 3.88, 36.29], [-0.64, 3.07, 35.31], [1.17, 8.05, 34.93], [2.32, 7.24, 33.96], [-0.52, 3.23, 33.59], [-1.14, 4.78, 33.15], [1.46, 6.02, 33.03], [-1.45, 1.91, 32.93], [-0.19, 6.12, 32.53], [-3.86, 3.37, 31.21], [-0.3, 5.96, 30.81], [1.37, 8.33, 30.69], [-0.62, 3.08, 30.58], [-1.25, 4.64, 30.15], [0.51, 7.11, 29.75], [1.65, 6.27, 28.75], [-1.13, 4.8, 28.44], [0.06, 4.08, 27.47], [1.72, 6.39, 27.0], [1.07, 7.95, 26.7], [-0.88, 2.73, 26.7], [0.8, 5.09, 26.31], [-2.48, 2.89, 26.06], [-6.11, 5.04, 43.65], [-2.58, 7.61, 43.86], [5.99, 5.14, 43.65], [-2.87, 4.76, 43.62], [-3.44, 6.39, 43.2], [5.02, 3.77, 42.8], [-0.6, 7.98, 41.82], [-3.44, 6.4, 41.44], [-2.27, 5.61, 40.46], [-0.51, 8.1, 40.09], [5.74, 4.78, 39.66], [-3.13, 4.39, 39.54], [-1.45, 6.78, 39.44], [-4.78, 4.5, 39.04], [-1.57, 6.62, 37.71], [-0.31, 1.1, 37.32], [-3.22, 6.72, 37.22], [-0.62, 7.95, 37.08], [5.63, 4.64, 36.65], [-4.08, 5.5, 36.29], [-2.93, 4.69, 35.31], [5.76, 4.8, 34.93], [0.03, 8.86, 33.96], [-2.81, 4.86, 33.59], [-3.43, 6.4, 33.15], [-0.83, 7.64, 33.03], [-3.75, 3.53, 32.93], [-2.48, 7.74, 32.53], [-6.16, 4.99, 31.21], [-2.61, 7.59, 30.81], [5.96, 5.1, 30.71], [-2.91, 4.71, 30.59], [-3.54, 6.26, 30.16], [5.09, 3.87, 29.78], [-0.64, 7.94, 28.82], [-3.42, 6.41, 28.45], [-2.25, 5.65, 27.44], [-0.63, 7.92, 27.06], [5.74, 4.75, 26.7], [-3.2, 4.34, 26.61], [-1.51, 6.7, 26.41], [-4.85, 4.4, 26.21], [-1.53, 1.8, 43.65], [2.01, 4.37, 43.86], [3.7, 6.76, 43.65], [1.71, 1.52, 43.62], [1.14, 3.15, 43.2], [2.73, 5.39, 42.8], [3.99, 4.74, 41.82], [1.15, 3.15, 41.44], [2.31, 2.37, 40.46], [4.07, 4.86, 40.09], [3.45, 6.4, 39.66], [1.46, 1.15, 39.54], [3.13, 3.53, 39.44], [-0.19, 1.26, 39.04], [3.02, 3.37, 37.71], [-2.6, 2.72, 37.32], [1.37, 3.47, 37.22], [3.96, 4.71, 37.08], [3.34, 6.26, 36.65], [0.51, 2.25, 36.29], [1.66, 1.45, 35.31], [3.46, 6.43, 34.93], [4.61, 5.62, 33.96], [1.78, 1.61, 33.59], [1.15, 3.16, 33.15], [3.75, 4.4, 33.03], [-6.04, 5.16, 32.93], [2.1, 4.5, 32.53], [-1.57, 1.75, 31.21], [1.99, 4.34, 30.81], [3.66, 6.72, 30.71], [1.67, 1.47, 30.58], [1.05, 3.02, 30.15], [2.79, 5.51, 29.77], [3.97, 4.73, 28.81], [1.18, 3.19, 28.42], [2.41, 2.45, 27.47], [4.04, 4.84, 27.09], [3.42, 6.38, 26.49], [1.46, 1.11, 26.66], [3.19, 3.55, 26.44], [-0.19, 1.23, 26.75]], "largest_force_eV_per_A": 0.05}, "notes_on_the_results": {"known_limit": "The crystals have begun to react or mix, which the values include, where atoms have lost at least half of their shortest bonds to their own crystal and are bonded to the other: 1 Be of BeS (from S to N). Our DFT code often warns that a k-mesh, which is shifted off Γ, lacks the crystal's symmetry. For 107 bulk crystals with that warning, the HSE06 gaps were within 0.1 eV of VASP's. Its effect on the slabs is untested.", "warnings": ["Alone, the slab of Si₃N₄ has states deep in its gap, as a face that isn't fully reconstructed does. Its bare levels, the dipole and the work may therefore be far from a real surface's.", "The joined cell has rearranged, moving an atom of Be in BeS by 1.8 Å, and another search could end elsewhere."]}, "run_times": ["structure search with the learned potential PET-MAD and D3 (214 atoms): 743 s on 16 vCPUs (AMD EPYC).", "r²SCAN+rVV10 potentials and edges of a bulk crystal in our DFT code, 2 runs (2 to 14 atoms): 4 to 7 s each on 16 vCPUs (AMD EPYC).", "HSE06 band edges of a bulk crystal in our DFT code, 2 runs (2 to 14 atoms): 6 to 12 s each on 16 vCPUs (AMD EPYC).", "r²SCAN+rVV10 relaxation of a slab in our DFT code, 3 runs (88 to 214 atoms): 36 to 201 s each on 16 vCPUs (Intel Xeon).", "r²SCAN+rVV10 single point of a slab in our DFT code, 3 runs (88 to 214 atoms): 31 to 220 s each on 16 vCPUs (AMD EPYC)."]}